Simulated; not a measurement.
{"material": "Pm-3m NiAl(110) on P-3m1 CaMg₂Sb₂(0001)", "family": "metals on semiconductors and insulators", "design": {"substrate": "CaMg2Sb2", "film": "NiAl", "fit": 1}, "method": "One abrupt interface between two stoichiometric slabs in vacuum, at 0 K, with the film strained to the substrate. Indices are on the axes of each space group's standard setting. Each crystal was relaxed beforehand in r²SCAN+rVV10 in VASP. The learned potential PET-MAD ranked its faces and endings, and with D3 chose the arrangement, and but for magnetic metals and some other magnets set the film's thinning and inner displacements and each slab's far face, which DFT holds as they are. r²SCAN+rVV10 in our DFT code (PAW, 480 eV, dipole correction) relaxed up to 6 Å on each side of the interface, and the same atoms of each slab alone, for up to three pairs of endings. The values are those of the pair with the highest work of separation less the cost of its two cuts, which is the potential's less what the bare slabs gain in DFT. Band edges are those of the unstrained bulk crystals in HSE06, plus any spin–orbit shift from r²SCAN in VASP, lined up by the atoms' potentials in each slab's middle, and followed to the interface along any field there.", "check_against_measurements": {"summary": "The barriers were compared with published measurements on 249 pairs, whatever face was measured and with a pair's two barriers related by its measured gap, and were 0.45 eV off for electrons and 0.53 for holes (root mean square), with the largest misses on wide gaps. Their differences between two substrates under one metal beat predicting none, though for electrons only narrowly without the gaps of over 5 eV, but those between two metals on one substrate didn't: they were 0.44 eV off against 0.38, though 70% of those measured at 0.2 eV or more had the right sign. The works were compared with those of 62 pairs, mostly from liquid drops on ceramics or glass and then raised by 28% (the median by which the solid metals' calculated surface energies exceed their liquids' measured surface tensions), and were 0.76 J/m² too high on average, most of all on nitrides, SiC and diamond, and their differences were worse than predicting none (1.04 against 0.54 J/m²). The dipole is unchecked. Where two metals' barriers were calculated to differ by 0.65 eV or more, the measured difference was typically a third of that, so a ranking of metals is the calculation's, and may not hold in real contacts. The 25 electron barriers that were calculated at 0.6 eV or less, with 1.5 eV or more for holes, were 0.5 eV too low on average. About a fifth of the library was added after this comparison: most of its magnets, ordered alloys and semimetals, every crystal of over 24 atoms, and those with Pr, Nd or a noble gas. Eleven electron barriers with those metals, seven of them Cr's, were then 0.77 eV off, or 0.43 without Cr on BN, which was 2.2 eV too low. Three more were stopped unfinished.", "properties": {"electron barrier": {"bar": "missed, with an error in a change of substrate of 0.63 eV, against a bar of 0.40 and 1.31 for predicting no change", "least_change_taken_as_resolved": "0.65 eV"}, "hole barrier": {"bar": "missed, with an error in a change of substrate of 0.80 eV, against a bar of 0.40 and 1.71 for predicting no change", "least_change_taken_as_resolved": "0.8 eV"}}, "failed": {"a barrier's change between two metals on one substrate": "an error of 0.44 eV, against a bar of 0.40 and 0.38 for predicting no change", "work of separation": "an error in a change of 1.04 J/m², against a bar of 0.45 and 0.54 for predicting no change"}}, "known_limit": "Against measurements of liquid metals on crystals with a gap, this method's works of separation did worse than predicting no change. They are those of ideal, clean faces, and can be many times the measured ones, above all on diamond, SiC and nitrides.", "warnings": ["Nothing tests how far the two crystals would react in time, or whether this interface could be grown. Other faces, endings or oxygen contents can give very different values."], "substrate": {"formula": "CaMg2Sb2", "space_group": "P-3m1", "lattice_lengths_A": [4.652, 4.652, 7.538], "face": "(0001)", "cells_in_the_ending": 1, "outer_planes_before_relaxing": "Mg, Sb at 0.9 Å, Ca at 2.8 Å", "on_the_relaxed_bare_face": "each element's outermost atom lies at a depth of 0.0 Å for Mg, 0.6 Å for Sb and 2.6 Å for Ca", "hse06_gap_eV": 1.17, "r2scan_rvv10_gap_without_spin_orbit_coupling_eV": 1.15, "spin_orbit_coupling_included": true, "bare_ionisation_energy_eV": 3.88, "bare_electron_affinity_eV": 2.7}, "film": {"formula": "NiAl", "space_group": "Pm-3m", "lattice_lengths_A": [2.857, 2.857, 2.857], "face": "(110)", "cells_in_the_ending": 1, "outer_planes_before_relaxing": "NiAl, NiAl at 2.0 Å", "on_the_relaxed_bare_face": "each element's outermost atom lies at a depth of 0.0 Å for Al and 0.2 Å for Ni", "note": "The lattice lengths are the unstrained crystal's, and the bare levels the strained film's.", "bare_work_function_eV": 4.93}, "fit": "8 cells of NiAl(110) on 5 of CaMg₂Sb₂(0001), with [1-10] along [1-100], in 93.7 Å² and 171 atoms; the film is strained by +1.8% and −0.3% in the plane and −0.6% along its normal", "values": {"electron_barrier_eV": 0.66, "hole_barrier_eV": 0.52, "work_of_separation_J_per_m2": 1.31, "shortest_distance_across_A": 2.45, "interface_dipole_eV": 1.57}, "standard_errors": {}, "definitions": {"electron_barrier_eV": "The substrate's conduction edge less the Fermi level.", "hole_barrier_eV": "The Fermi level less the substrate's valence edge.", "work_of_separation_J_per_m2": "The energy to part the interface into two relaxed slabs, with the film still strained.", "shortest_distance_across_A": "The shortest distance between an atom of the substrate and one of the film.", "interface_dipole_eV": "How far joining raises the film's levels against the substrate's, from where a common vacuum level puts them."}, "search": ["the learned potential PET-MAD, with D3's dispersion, relaxed 32 placings, and has a work of separation of 1.35 J/m² for this one", "CaMg₂Sb₂ ends, before relaxing and in one cell of its face, in Mg, Sb at 0.9 Å, Ca at 2.8 Å", "NiAl ends, before relaxing and in one cell of its face, in NiAl, NiAl at 2.0 Å"], "other_endings": [], "bonding": "shortest distance across 2.45 Å (Ni–Mg, the film's atom first); contacts within 1.17 times their covalent radii and 0.7 Å of both atoms' shortest: Ni–Mg 7.5 per nm² at 2.45–2.89 Å, Al–Mg 3.2 per nm² at 2.90–3.01 Å, Ni–Sb 1.1 per nm² at 2.98 Å", "structure": {"cell_A": [[0.0, 8.057, 0.0], [-11.63, -4.029, 0.0], [0.0, 0.0, 46.08]], "symbols": "Mg Sb Ca Sb Mg Mg Sb Ca Sb Mg Mg Sb Ca Sb Mg Mg Sb Ca Sb Mg Mg Sb Ca Sb Mg Mg Sb Ca Sb Mg Mg Sb Ca Sb Mg Mg Sb Ca Sb Mg Mg Sb Ca Sb Mg Mg Sb Ca Sb Mg Mg Sb Ca Sb Mg Mg Sb Ca Sb Mg Mg Sb Ca Sb Mg Mg Sb Ca Sb Mg Mg Sb Ca Sb Mg Ni Al Ni Al Ni Al Ni Al Ni Al Ni Al Ni Al Ni Al Ni Al Ni Al Ni Al Ni Al Ni Al Ni Al Ni Al Ni Al Ni Al Ni Al Ni Al Ni Al Ni Al Ni Al Ni Al Ni Al Ni Al Ni Al Ni Al Ni Al Ni Al Ni Al Ni Al Ni Al Ni Al Ni Al Ni Al Ni Al Ni Al Ni Al Ni Al Ni Al Ni Al Ni Al Ni Al Ni Al Ni Al Ni Al Ni Al Ni Al", "substrate_atoms": 75, "positions_from_the_learned_potential_A": [[-6.98, 1.35, 6.79], [-9.3, 2.69, 7.38], [-9.3, 0.0, 9.34], [-6.98, 1.34, 11.17], [-9.3, 2.69, 12.09], [-6.98, 1.34, 14.07], [-9.3, 2.69, 15.0], [-9.3, 0.0, 16.85], [-6.98, 1.34, 18.7], [-9.3, 2.69, 19.63], [-6.98, 1.34, 21.61], [-9.33, 2.69, 22.55], [-9.32, -0.01, 24.37], [-6.98, 1.28, 26.02], [-9.2, 2.66, 27.05], [-2.33, 1.35, 6.79], [-4.65, 2.69, 7.38], [-4.65, 0.0, 9.34], [-2.33, 1.34, 11.17], [-4.65, 2.69, 12.09], [-2.33, 1.34, 14.07], [-4.65, 2.69, 15.0], [-4.65, 0.0, 16.85], [-2.33, 1.34, 18.7], [-4.65, 2.69, 19.63], [-2.33, 1.34, 21.61], [-4.64, 2.68, 22.51], [-4.64, -0.01, 24.3], [-2.39, 1.39, 26.31], [-4.79, 2.68, 27.02], [-4.65, 5.38, 6.79], [-6.98, -1.34, 7.38], [-6.97, 4.03, 9.34], [-4.65, 5.37, 11.17], [-6.98, -1.34, 12.09], [-4.65, 5.37, 14.07], [-6.98, -1.34, 15.0], [-6.98, 4.03, 16.85], [-4.65, 5.37, 18.7], [-6.98, -1.34, 19.63], [-4.65, 5.37, 21.61], [-6.99, -1.35, 22.52], [-7.0, 4.02, 24.31], [-4.63, 5.3, 25.98], [-6.8, -1.36, 27.01], [-9.31, -2.68, 6.79], [-0.0, 2.69, 7.38], [-11.63, -4.03, 9.34], [-9.3, -2.69, 11.17], [-11.63, -1.34, 12.09], [-9.3, -2.69, 14.07], [-11.63, -1.34, 15.0], [0.0, 0.0, 16.85], [-9.3, -2.69, 18.7], [-11.63, -1.34, 19.63], [-9.3, -2.69, 21.61], [-11.63, -1.35, 22.56], [-0.0, 0.03, 24.43], [-9.25, -2.61, 26.39], [-0.04, 2.73, 27.03], [-0.0, 5.38, 6.79], [-2.33, 6.72, 7.38], [-2.32, 4.03, 9.34], [0.0, 5.37, 11.17], [-2.33, 6.71, 12.09], [0.0, 5.37, 14.07], [-2.33, 6.71, 15.0], [-2.33, 4.03, 16.85], [0.0, 5.37, 18.7], [-2.33, 6.71, 19.63], [0.0, 5.37, 21.61], [-2.31, 6.72, 22.54], [-2.3, 4.02, 24.34], [-0.0, 5.47, 26.32], [-2.44, 6.69, 27.05], [-11.5, -3.44, 39.15], [-1.32, 6.63, 39.29], [-11.5, 2.6, 37.19], [-1.32, 0.58, 37.25], [-11.5, -3.45, 35.24], [-1.32, 6.63, 35.23], [-11.5, 2.59, 33.23], [-1.32, 0.58, 33.24], [-11.5, -3.44, 31.24], [-1.25, 6.6, 31.24], [-11.49, 2.53, 29.08], [-1.32, 0.54, 29.15], [-11.5, 0.59, 39.15], [-1.32, 2.6, 39.29], [-11.5, -1.43, 37.19], [-1.32, 4.61, 37.25], [-11.5, 0.58, 35.24], [-1.32, 2.6, 35.23], [-11.5, -1.43, 33.24], [-1.33, 4.61, 33.24], [-11.51, 0.54, 31.24], [-1.39, 2.57, 31.24], [-11.51, -1.47, 29.49], [-1.34, 4.57, 29.19], [-2.78, 0.59, 39.15], [-4.23, -1.43, 39.29], [-2.78, 6.63, 37.19], [-4.23, 0.58, 37.25], [-2.78, 0.58, 35.24], [-4.23, -1.43, 35.23], [-2.76, 6.63, 33.25], [-4.23, 0.58, 33.24], [-2.76, 0.55, 31.24], [-4.27, -1.44, 31.3], [-2.78, 6.59, 29.49], [-4.25, 0.51, 29.25], [-2.78, 4.61, 39.15], [-4.23, 2.6, 39.29], [-2.78, 2.6, 37.19], [-4.23, 4.61, 37.25], [-2.78, 4.61, 35.24], [-4.23, 2.6, 35.23], [-2.78, 2.59, 33.23], [-4.22, 4.61, 33.25], [-2.79, 4.61, 31.24], [-4.18, 2.58, 31.23], [-2.81, 2.53, 29.11], [-4.24, 4.64, 29.1], [-5.68, 0.59, 39.15], [-7.14, -1.43, 39.29], [-5.68, -1.43, 37.19], [-7.14, 0.58, 37.25], [-5.68, 0.58, 35.24], [-7.14, -1.43, 35.23], [-5.7, -1.44, 33.24], [-7.14, 0.58, 33.25], [-5.71, 0.58, 31.26], [-7.18, -1.45, 31.22], [-5.73, -1.45, 29.37], [-7.13, 0.62, 29.09], [-5.68, 4.61, 39.15], [-7.14, 2.6, 39.29], [-5.68, 2.6, 37.19], [-7.14, 4.61, 37.25], [-5.68, 4.61, 35.24], [-7.14, 2.6, 35.23], [-5.67, 2.6, 33.24], [-7.14, 4.61, 33.23], [-5.65, 4.61, 31.27], [-7.12, 2.59, 31.3], [-5.64, 2.58, 29.41], [-7.12, 4.53, 29.27], [-8.59, 0.59, 39.15], [-10.04, -1.43, 39.29], [-8.59, -1.43, 37.19], [-10.05, 0.58, 37.25], [-8.59, 0.58, 35.24], [-10.04, -1.43, 35.23], [-8.59, -1.44, 33.23], [-10.04, 0.58, 33.23], [-8.57, 0.57, 31.24], [-9.98, -1.45, 31.25], [-8.56, -1.5, 29.15], [-10.04, 0.52, 29.22], [-8.59, 4.61, 39.15], [-10.04, 2.6, 39.29], [-8.59, 2.6, 37.19], [-10.05, -3.44, 37.25], [-8.59, 4.61, 35.24], [-10.04, 2.6, 35.23], [-8.6, 2.6, 33.25], [-10.05, -3.45, 33.24], [-8.62, 4.58, 31.24], [-10.11, 2.57, 31.24], [-8.6, 2.56, 29.47], [-10.06, -3.48, 29.15]], "relaxed_positions_A": [[-6.98, 1.35, 6.79], [-9.3, 2.69, 7.38], [-9.3, 0.0, 9.34], [-6.98, 1.34, 11.17], [-9.3, 2.69, 12.09], [-6.98, 1.34, 14.07], [-9.3, 2.69, 15.0], [-9.3, 0.0, 16.85], [-6.98, 1.34, 18.7], [-9.3, 2.69, 19.63], [-6.98, 1.34, 21.61], [-9.33, 2.68, 22.54], [-9.32, -0.02, 24.36], [-6.97, 1.26, 25.97], [-9.16, 2.64, 27.07], [-2.33, 1.35, 6.79], [-4.65, 2.69, 7.38], [-4.65, 0.0, 9.34], [-2.33, 1.34, 11.17], [-4.65, 2.69, 12.09], [-2.33, 1.34, 14.07], [-4.65, 2.69, 15.0], [-4.65, 0.0, 16.85], [-2.33, 1.34, 18.7], [-4.65, 2.69, 19.63], [-2.33, 1.34, 21.61], [-4.64, 2.68, 22.51], [-4.63, -0.03, 24.31], [-2.36, 1.35, 26.34], [-4.78, 2.67, 27.04], [-4.65, 5.38, 6.79], [-6.98, -1.34, 7.38], [-6.97, 4.03, 9.34], [-4.65, 5.37, 11.17], [-6.98, -1.34, 12.09], [-4.65, 5.37, 14.07], [-6.98, -1.34, 15.0], [-6.98, 4.03, 16.85], [-4.65, 5.37, 18.7], [-6.98, -1.34, 19.63], [-4.65, 5.37, 21.61], [-6.99, -1.35, 22.51], [-6.98, 4.0, 24.31], [-4.64, 5.29, 25.99], [-6.83, -1.35, 27.03], [-9.31, -2.68, 6.79], [-0.0, 2.69, 7.38], [-11.63, -4.03, 9.34], [-9.3, -2.69, 11.17], [-11.63, -1.34, 12.09], [-9.3, -2.69, 14.07], [-11.63, -1.34, 15.0], [0.0, 0.0, 16.85], [-9.3, -2.69, 18.7], [-11.63, -1.34, 19.63], [-9.3, -2.69, 21.61], [-11.63, -1.35, 22.56], [0.01, 0.01, 24.43], [-9.24, -2.68, 26.31], [0.01, 2.67, 27.06], [-0.0, 5.38, 6.79], [-2.33, 6.72, 7.38], [-2.32, 4.03, 9.34], [0.0, 5.37, 11.17], [-2.33, 6.71, 12.09], [0.0, 5.37, 14.07], [-2.33, 6.71, 15.0], [-2.33, 4.03, 16.85], [0.0, 5.37, 18.7], [-2.33, 6.71, 19.63], [0.0, 5.37, 21.61], [-2.3, 6.71, 22.54], [-2.3, 4.01, 24.37], [0.02, 5.41, 26.4], [-2.44, 6.67, 27.06], [-11.51, -3.43, 39.19], [-1.33, 6.65, 39.33], [-11.51, 2.61, 37.23], [-1.33, 0.6, 37.28], [-11.51, -3.43, 35.28], [-1.33, 6.64, 35.27], [-11.51, 2.61, 33.25], [-1.33, 0.6, 33.26], [-11.51, -3.41, 31.26], [-1.27, 6.63, 31.25], [-11.5, 2.54, 29.14], [-1.33, 0.57, 29.17], [-11.51, 0.6, 39.19], [-1.33, 2.62, 39.33], [-11.51, -1.42, 37.23], [-1.33, 4.63, 37.28], [-11.51, 0.6, 35.28], [-1.33, 2.61, 35.27], [-11.51, -1.4, 33.24], [-1.34, 4.63, 33.26], [-11.52, 0.58, 31.24], [-1.41, 2.61, 31.26], [-11.51, -1.44, 29.51], [-1.35, 4.59, 29.21], [-2.79, 0.6, 39.19], [-4.24, -1.41, 39.33], [-2.79, 6.64, 37.23], [-4.24, 0.6, 37.28], [-2.79, 0.6, 35.28], [-4.24, -1.42, 35.27], [-2.77, 6.66, 33.26], [-4.24, 0.6, 33.26], [-2.75, 0.58, 31.24], [-4.28, -1.4, 31.31], [-2.79, 6.62, 29.5], [-4.26, 0.53, 29.26], [-2.79, 4.63, 39.19], [-4.24, 2.62, 39.33], [-2.79, 2.61, 37.23], [-4.24, 4.63, 37.28], [-2.79, 4.63, 35.28], [-4.24, 2.61, 35.27], [-2.79, 2.61, 33.25], [-4.23, 4.63, 33.28], [-2.81, 4.65, 31.26], [-4.19, 2.6, 31.26], [-2.83, 2.56, 29.17], [-4.24, 4.68, 29.11], [-5.69, 0.6, 39.19], [-7.15, -1.41, 39.33], [-5.69, -1.42, 37.23], [-7.15, 0.6, 37.28], [-5.69, 0.6, 35.28], [-7.15, -1.42, 35.27], [-5.71, -1.41, 33.26], [-7.15, 0.6, 33.28], [-5.74, 0.61, 31.27], [-7.18, -1.43, 31.26], [-5.76, -1.42, 29.39], [-7.14, 0.66, 29.09], [-5.69, 4.63, 39.19], [-7.15, 2.62, 39.33], [-5.69, 2.61, 37.23], [-7.15, 4.63, 37.28], [-5.69, 4.63, 35.28], [-7.15, 2.61, 35.27], [-5.68, 2.62, 33.26], [-7.15, 4.63, 33.26], [-5.64, 4.64, 31.26], [-7.13, 2.63, 31.31], [-5.64, 2.61, 29.43], [-7.13, 4.56, 29.27], [-8.6, 0.6, 39.19], [-10.05, -1.41, 39.33], [-8.6, -1.42, 37.23], [-10.06, 0.6, 37.28], [-8.6, 0.6, 35.28], [-10.05, -1.42, 35.27], [-8.6, -1.41, 33.25], [-10.05, 0.6, 33.26], [-8.57, 0.62, 31.26], [-9.99, -1.41, 31.27], [-8.55, -1.46, 29.22], [-10.04, 0.55, 29.24], [-8.6, 4.63, 39.19], [-10.05, 2.62, 39.33], [-8.6, 2.61, 37.23], [-10.06, -3.43, 37.28], [-8.6, 4.63, 35.28], [-10.05, 2.61, 35.27], [-8.61, 2.63, 33.26], [-10.06, -3.42, 33.27], [-8.64, 4.62, 31.24], [-10.12, 2.6, 31.26], [-8.61, 2.6, 29.48], [-10.07, -3.44, 29.15]], "largest_force_eV_per_A": 0.02}, "run_times": ["structure search with the learned potential PET-MAD and D3 (171 atoms): 196 s on 16 vCPUs (AMD EPYC).", "r²SCAN+rVV10 potentials and edges of a bulk crystal in our DFT code (5 atoms): 6 s on 16 vCPUs (Intel Xeon).", "HSE06 band edges of a bulk crystal in our DFT code (5 atoms): 7 s on 16 vCPUs (AMD EPYC).", "r²SCAN+rVV10 relaxation of a slab in our DFT code, 3 runs (75 to 171 atoms): 41 to 396 s each on 16 vCPUs (AMD EPYC).", "r²SCAN+rVV10 single point of a slab in our DFT code, 3 runs (75 to 171 atoms): 95 to 741 s each on 16 vCPUs (AMD EPYC)."]}